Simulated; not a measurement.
{"series": "Wet etching by H₂O₂ with NH₃, as an oxidant, with 3 further water molecules: Si–H, with F or SiH₃ on the centre", "what_changes": "the number of SiH₃ groups on the centre", "about": "These values are gathered from the members' own records, and the series may have further members that aren't given here. A pair of members is compared in the methods that have both. The methods disagree on it if two put it in opposite orders, each by more than any stated margin, and it's otherwise too close to tell if one is within that margin. Signs are counted likewise. A percentage is null where the mean size is within the margin. Agreement between methods doesn't show that they're right.", "quantities": [{"quantity": "the free-energy barrier at 25 °C, in kJ/mol, as the largest rise from the separate reactants, their complex or an intermediate", "methods_and_checks": ["Each cluster is a free molecule, whose name gives the bond that breaks after a dash, or as atoms 1 and 2 of its SMILES, and one step's rate isn't a film's etch rate. The functionals' values are def2-TZVPD single points by PySCF 2.15.1, in SMD water unless another continuum is named, on B3LYP-D4's structures, which a learned potential proposed, and with B3LYP-D4's vibrations. Any CCSD(T) is Psi4 1.11's DLPNO, with MP2's correction to the basis limit and ωB97M-V's solvation. The separate reactants are the cluster alone, and the etchant with its waters, each at 1 mol/L but for water, which is pure. Every method's barrier is along the path whose top is the lowest found by ωB97M-V, though it may start from a minimum beside that path, and every method's highest free energy is on that same path, which needn't be the lowest by the other methods. These calculations missed their check against measurements. ωB97M-V's barriers are 13 kJ/mol (17%) off on average for molecules in water, and order 49 of 53 clearly different pairs rightly, but its differences are about as far off as the measured ones are large. Against films' etch rates it's 27 kJ/mol (30%) off for Si, Ge and their compounds, and 44 (54%) too low for metals' oxides. It orders only 24 of 35 clear pairs of films rightly, and wrongly makes nitride faster than silica in dilute HF, and Ge slower than Si in H₂O₂.", "In our oxidations by peroxides, ωB97M-V is on average 14 kJ/mol (about 12% of the barrier) above CCSD(T) at 100 highest saddles whose O–O is over 1.7 Å, by up to 49, but on average level with it at 292 shorter ones. So a barrier with a long O–O is probably too high, and its choice between two mechanisms with unlike O–O lengths is unreliable.", "The products' complex is the lowest oxidised form that was found, which may lie further steps beyond the last saddle.", "The etchant's parts start together, and the cost of bringing them together from a dilute bath is left out."], "members": [{"member": "SiF₃–H", "note": "Oxidation in several steps. Its zero leaves out the coming together of NH₃ and H₂O₂ from a dilute bath, whose free energy is +3 kJ/mol by ωB97M-V at 1 mol/L, from three waters round each.", "ωB97M-V": 87.5, "LC-ωPBE-D3(BJ)": 108.2, "ωB97M-V in C-PCM": 85.6}, {"member": "Si(SiH₃)F₂–H", "note": "Oxidation in several steps. Its zero leaves out the coming together of NH₃ and H₂O₂ from a dilute bath, whose free energy is +3 kJ/mol by ωB97M-V at 1 mol/L, from three waters round each.", "ωB97M-V": 77.5, "PBE0-D3(BJ)": 52.6, "r²SCAN-D4": 46.3, "LC-ωPBE-D3(BJ)": 99.2, "CCSD(T)": 50.8, "ωB97M-V in C-PCM": 74.7}, {"member": "Si(SiH₃)₂F–H", "note": "Oxidation in several steps. Its zero leaves out the coming together of NH₃ and H₂O₂ from a dilute bath, whose free energy is +3 kJ/mol by ωB97M-V at 1 mol/L, from three waters round each.", "ωB97M-V": 67.6, "PBE0-D3(BJ)": 51.2, "r²SCAN-D4": 33.2, "LC-ωPBE-D3(BJ)": 87.4, "ωB97M-V in C-PCM": 69.7}, {"member": "Si(SiH₃)₃–H", "note": "Oxidation in several steps. Its zero leaves out the coming together of NH₃ and H₂O₂ from a dilute bath, whose free energy is +3 kJ/mol by ωB97M-V at 1 mol/L, from three waters round each.", "ωB97M-V": 128.3, "PBE0-D3(BJ)": 109.4, "r²SCAN-D4": 76.9, "LC-ωPBE-D3(BJ)": 151.4, "ωB97M-V in C-PCM": 129.8}]}, {"quantity": "the path's highest free energy above the separate reactants at 25 °C, in kJ/mol", "methods_and_checks": ["Each cluster is a free molecule, whose name gives the bond that breaks after a dash, or as atoms 1 and 2 of its SMILES, and one step's rate isn't a film's etch rate. The functionals' values are def2-TZVPD single points by PySCF 2.15.1, in SMD water unless another continuum is named, on B3LYP-D4's structures, which a learned potential proposed, and with B3LYP-D4's vibrations. Any CCSD(T) is Psi4 1.11's DLPNO, with MP2's correction to the basis limit and ωB97M-V's solvation. The separate reactants are the cluster alone, and the etchant with its waters, each at 1 mol/L but for water, which is pure. Every method's barrier is along the path whose top is the lowest found by ωB97M-V, though it may start from a minimum beside that path, and every method's highest free energy is on that same path, which needn't be the lowest by the other methods. These calculations missed their check against measurements. ωB97M-V's barriers are 13 kJ/mol (17%) off on average for molecules in water, and order 49 of 53 clearly different pairs rightly, but its differences are about as far off as the measured ones are large. Against films' etch rates it's 27 kJ/mol (30%) off for Si, Ge and their compounds, and 44 (54%) too low for metals' oxides. It orders only 24 of 35 clear pairs of films rightly, and wrongly makes nitride faster than silica in dilute HF, and Ge slower than Si in H₂O₂.", "In our oxidations by peroxides, ωB97M-V is on average 14 kJ/mol (about 12% of the barrier) above CCSD(T) at 100 highest saddles whose O–O is over 1.7 Å, by up to 49, but on average level with it at 292 shorter ones. So a barrier with a long O–O is probably too high, and its choice between two mechanisms with unlike O–O lengths is unreliable.", "The products' complex is the lowest oxidised form that was found, which may lie further steps beyond the last saddle.", "The etchant's parts start together, and the cost of bringing them together from a dilute bath is left out."], "members": [{"member": "SiF₃–H", "ωB97M-V": 52.6, "LC-ωPBE-D3(BJ)": 72.6, "ωB97M-V in C-PCM": 56.7}, {"member": "Si(SiH₃)F₂–H", "ωB97M-V": 55.9, "PBE0-D3(BJ)": 34.1, "r²SCAN-D4": 24.0, "LC-ωPBE-D3(BJ)": 76.1, "CCSD(T)": 40.7, "ωB97M-V in C-PCM": 62.7}, {"member": "Si(SiH₃)₂F–H", "ωB97M-V": 67.6, "PBE0-D3(BJ)": 51.2, "r²SCAN-D4": 33.2, "LC-ωPBE-D3(BJ)": 87.4, "ωB97M-V in C-PCM": 69.7}, {"member": "Si(SiH₃)₃–H", "ωB97M-V": 128.3, "PBE0-D3(BJ)": 109.4, "r²SCAN-D4": 76.9, "LC-ωPBE-D3(BJ)": 151.4, "ωB97M-V in C-PCM": 129.8}]}]}